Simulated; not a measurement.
{"material": "P-3m1 La₂O₃(0001) on Fdd2 Au₂O₃(010)", "family": "junctions of semiconductors and insulators", "design": {"substrate": "Au2O3", "film": "La2O3", "fit": 1}, "method": "One abrupt interface between two stoichiometric slabs in vacuum, at 0 K, with the film strained to the substrate. Indices are on the axes of each space group's standard setting. Each crystal was relaxed beforehand in r²SCAN+rVV10 in VASP. The learned potential PET-MAD ranked its faces and endings, and with D3 chose the arrangement, and but for magnetic metals and some other magnets set the film's thinning and inner displacements and each slab's far face, which DFT holds as they are. r²SCAN+rVV10 in our DFT code (PAW, 480 eV, dipole correction) relaxed up to 6 Å on each side of the interface, and the same atoms of each slab alone, for up to three pairs of endings. The values are those of the pair with the highest work of separation less the cost of its two cuts, which is the potential's less what the bare slabs gain in DFT. Band edges are those of the unstrained bulk crystals in HSE06, plus any spin–orbit shift from r²SCAN in VASP, lined up by the atoms' potentials in each slab's middle, and followed to the interface along any field there.", "check_against_measurements": {"summary": "The valence offsets were compared with published measurements on 103 pairs, whatever face was measured, and the conduction offsets on 40, many of them derived from measured gaps. They were 0.91 and 0.93 eV off (root mean square). Half of the valence offsets were within 0.38 eV, but 19 missed by over 1 eV, and the worst by 3.9 eV. Sorted afterwards, those with a face that is said to be made neutral by a partly filled plane, or with a warning of a field, did no better than predicting no change, and those with a gap of over 6 eV were about 1.2 eV off. The work and the dipole are unchecked. About a fifth of the library was added after this comparison: most of its magnets, ordered alloys and semimetals, every crystal of over 24 atoms, and those with Pr, Nd or a noble gas.", "properties": {"valence offset": {"bar": "missed, with a mean error in a change of 0.92 eV, against a bar of 0.35 and 1.76 for predicting no change", "least_change_taken_as_resolved": "0.95 eV"}, "conduction offset": {"bar": "missed, with a mean error in a change of 0.70 eV, against a bar of 0.35 and 1.42 for predicting no change", "least_change_taken_as_resolved": "0.95 eV"}}}, "known_limit": "Our DFT code often warns that a k-mesh, which is shifted off Γ, lacks the crystal's symmetry. For 107 bulk crystals with that warning, the HSE06 gaps were within 0.1 eV of VASP's. Its effect on the slabs is untested.", "warnings": ["Nothing tests how far the two crystals would react in time, or whether this interface could be grown. Other faces, endings or oxygen contents can give very different values."], "caution": "Some of these results are doubtful; see the notes after them.", "substrate": {"formula": "Au2O3", "space_group": "Fdd2", "lattice_lengths_A": [10.542, 12.862, 3.847], "face": "(010)", "cells_in_the_ending": 1, "outer_planes_before_relaxing": "O, Au at 0.5 Å, O at 1.1 Å, Au at 1.6 Å", "on_the_relaxed_bare_face": "each element's outermost atom lies at a depth of 0.0 Å for O and 0.5 Å for Au", "hse06_gap_eV": 2.5, "r2scan_rvv10_gap_without_spin_orbit_coupling_eV": 1.28, "spin_orbit_coupling_included": true, "bare_ionisation_energy_eV": 7.57, "bare_electron_affinity_eV": 5.07}, "film": {"formula": "La2O3", "space_group": "P-3m1", "lattice_lengths_A": [3.924, 3.924, 6.077], "face": "(0001)", "cells_in_the_ending": 1, "outer_planes_before_relaxing": "O, La at 0.7 Å, O at 2.1 Å", "on_the_relaxed_bare_face": "each element's outermost atom lies at a depth of 0.0 Å for O and 0.7 Å for La", "note": "The lattice lengths are the unstrained crystal's, and the bare levels the strained film's.", "hse06_gap_eV": 5.27, "r2scan_rvv10_gap_without_spin_orbit_coupling_eV": 4.18, "spin_orbit_coupling_included": true, "bare_ionisation_energy_eV": 6.25, "bare_electron_affinity_eV": 0.97}, "fit": "6 cells of La₂O₃(0001) on 4 of Au₂O₃(010), with [11-20] along [001], in 81.1 Å² and 230 atoms; the film is strained by +3.4% and −2.0% in the plane and −0.7% along its normal", "values": {"valence_offset_eV": -0.33, "conduction_offset_eV": 2.44, "work_of_separation_J_per_m2": 2.29, "shortest_distance_across_A": 1.96, "interface_dipole_eV": -1.65, "alignment": "straddling (type I), with the lower conduction edge in Au₂O₃ and the higher valence edge in Au₂O₃"}, "standard_errors": {}, "definitions": {"valence_offset_eV": "The film's valence edge less the substrate's.", "conduction_offset_eV": "The film's conduction edge less the substrate's.", "work_of_separation_J_per_m2": "The energy to part the interface into two relaxed slabs, with the film still strained.", "shortest_distance_across_A": "The shortest distance between an atom of the substrate and one of the film.", "interface_dipole_eV": "How far joining raises the film's levels against the substrate's, from where a common vacuum level puts them."}, "search": ["the learned potential PET-MAD, with D3's dispersion, relaxed 32 placings, and has a work of separation of 2.62 J/m² for this one", "Au₂O₃ ends, before relaxing and in one cell of its face, in O, Au at 0.5 Å, O at 1.1 Å, Au at 1.6 Å", "La₂O₃ ends, before relaxing and in one cell of its face, in O, La at 0.7 Å, O at 2.1 Å"], "other_endings": [], "bonding": "shortest distance across 1.96 Å (O–Au, the film's atom first); contacts within 1.17 times their covalent radii and 0.7 Å of both atoms' shortest: O–Au 4.9 per nm² at 1.96–2.03 Å, La–O 11.1 per nm² at 2.34–3.17 Å", "structure": {"cell_A": [[3.847, 0.0, 0.0], [0.0, 21.084, 0.0], [0.0, 0.0, 53.76]], "symbols": "O Au O Au O O Au O Au O O Au O Au O O Au O Au O O Au O Au O O Au O Au O O Au O Au O O Au O Au O O Au O Au O O Au O Au O O Au O Au O O Au O Au O O Au O Au O O Au O Au O O Au O Au O O Au O Au O O Au O Au O O Au O Au O O Au O Au O O Au O Au O O Au O Au O O Au O Au O O Au O Au O O Au O Au O O Au O Au O O Au O Au O O Au O Au O O Au O Au O O La O La O O La O La O O La O La O O La O La O O La O La O O La O La O O La O La O O La O La O O La O La O O La O La O O La O La O O La O La O O La O La O O La O La O O La O La O O La O La O O La O La O O La O La O", "substrate_atoms": 140, "positions_from_the_learned_potential_A": [[3.02, 2.66, 7.24], [0.56, 1.39, 7.75], [1.92, 21.08, 8.02], [2.69, 3.85, 8.75], [1.33, 2.45, 9.38], [2.38, 5.09, 10.39], [1.88, 1.24, 10.87], [3.13, 2.63, 11.46], [1.9, 4.04, 12.03], [2.41, 0.19, 12.51], [1.44, 2.83, 13.61], [2.86, 1.4, 14.08], [0.26, 0.0, 14.67], [0.94, 3.87, 15.26], [3.37, 2.44, 15.73], [0.48, 5.08, 16.82], [3.83, 1.23, 17.3], [1.22, 2.64, 17.88], [3.83, 4.04, 18.47], [0.48, 0.19, 18.94], [3.37, 2.83, 20.04], [0.94, 1.4, 20.51], [2.18, 0.0, 21.1], [2.86, 3.87, 21.69], [1.44, 2.44, 22.16], [2.41, 5.08, 23.26], [1.9, 1.24, 23.75], [3.12, 2.64, 24.36], [1.85, 4.03, 24.9], [2.42, 0.22, 25.44], [1.32, 2.8, 26.48], [2.72, 1.41, 27.08], [0.11, 0.04, 27.86], [0.64, 3.87, 28.07], [3.17, 2.48, 28.75], [1.09, 7.93, 7.24], [2.49, 6.66, 7.75], [3.84, 5.27, 8.02], [0.76, 9.12, 8.75], [3.25, 7.72, 9.38], [0.46, 10.36, 10.39], [3.8, 6.51, 10.87], [1.21, 7.9, 11.46], [3.82, 9.31, 12.03], [0.48, 5.46, 12.51], [3.37, 8.1, 13.61], [0.94, 6.67, 14.08], [2.18, 5.27, 14.67], [2.86, 9.14, 15.26], [1.44, 7.71, 15.73], [2.41, 10.35, 16.82], [1.9, 6.51, 17.3], [3.15, 7.91, 17.88], [1.9, 9.31, 18.47], [2.41, 5.46, 18.94], [1.44, 8.1, 20.04], [2.86, 6.67, 20.51], [0.26, 5.27, 21.1], [0.94, 9.14, 21.69], [3.37, 7.71, 22.16], [0.48, 10.35, 23.26], [3.81, 6.52, 23.72], [1.21, 7.92, 24.3], [3.83, 9.32, 24.9], [0.42, 5.46, 25.35], [3.35, 8.1, 26.41], [0.87, 6.63, 26.93], [2.01, 5.16, 27.54], [2.74, 9.0, 28.08], [1.48, 7.55, 28.59], [3.02, 13.2, 7.24], [0.56, 11.93, 7.75], [1.92, 10.54, 8.02], [2.69, 14.39, 8.75], [1.33, 13.0, 9.38], [2.38, 15.63, 10.39], [1.88, 11.78, 10.87], [3.13, 13.17, 11.46], [1.9, 14.58, 12.03], [2.41, 10.73, 12.51], [1.44, 13.37, 13.61], [2.86, 11.94, 14.08], [0.26, 10.54, 14.67], [0.94, 14.41, 15.26], [3.37, 12.99, 15.73], [0.48, 15.62, 16.82], [3.83, 11.78, 17.3], [1.22, 13.18, 17.88], [3.83, 14.58, 18.47], [0.48, 10.73, 18.94], [3.37, 13.37, 20.04], [0.94, 11.94, 20.51], [2.18, 10.54, 21.1], [2.86, 14.41, 21.69], [1.44, 12.99, 22.16], [2.41, 15.62, 23.26], [1.91, 11.78, 23.75], [3.17, 13.16, 24.33], [1.91, 14.55, 24.88], [2.43, 10.77, 25.45], [1.46, 13.34, 26.48], [2.88, 11.96, 27.07], [0.17, 10.51, 27.83], [0.96, 14.42, 28.09], [3.48, 13.0, 28.74], [1.09, 18.48, 7.24], [2.49, 17.2, 7.75], [3.84, 15.81, 8.02], [0.76, 19.66, 8.75], [3.25, 18.27, 9.38], [0.46, 20.9, 10.39], [3.8, 17.05, 10.87], [1.21, 18.44, 11.46], [3.82, 19.85, 12.03], [0.48, 16.0, 12.51], [3.37, 18.64, 13.61], [0.94, 17.21, 14.08], [2.18, 15.81, 14.67], [2.86, 19.68, 15.26], [1.44, 18.26, 15.73], [2.41, 20.89, 16.82], [1.9, 17.05, 17.3], [3.15, 18.45, 17.88], [1.9, 19.85, 18.47], [2.41, 16.0, 18.94], [1.44, 18.64, 20.04], [2.86, 17.21, 20.51], [0.26, 15.81, 21.1], [0.94, 19.68, 21.69], [3.37, 18.26, 22.16], [0.48, 20.89, 23.26], [3.83, 17.06, 23.71], [1.23, 18.46, 24.29], [0.0, 19.86, 24.9], [0.48, 15.98, 25.32], [3.45, 18.64, 26.44], [0.99, 17.14, 26.87], [2.24, 15.73, 27.43], [2.8, 19.53, 28.13], [1.58, 18.04, 28.5], [1.32, 18.64, 46.52], [3.24, 19.9, 45.92], [1.33, 20.86, 44.38], [1.32, 18.46, 42.9], [3.25, 19.68, 42.24], [1.32, 18.44, 40.48], [3.25, 19.67, 39.83], [1.32, 20.79, 38.35], [1.32, 18.41, 36.87], [3.24, 19.64, 36.22], [1.08, 18.34, 34.46], [2.96, 19.62, 33.74], [0.64, 19.89, 32.08], [0.8, 17.97, 30.68], [2.18, 20.06, 29.94], [3.25, 15.13, 46.52], [1.32, 16.38, 45.92], [3.25, 17.34, 44.38], [3.25, 14.94, 42.9], [1.32, 16.17, 42.24], [3.25, 14.92, 40.48], [1.32, 16.16, 39.83], [3.24, 17.28, 38.35], [3.25, 14.9, 36.87], [1.32, 16.13, 36.22], [3.08, 14.89, 34.52], [1.18, 16.07, 33.82], [2.65, 17.02, 31.87], [2.66, 14.5, 30.78], [0.69, 15.54, 29.75], [1.32, 11.61, 46.52], [3.24, 12.87, 45.92], [1.33, 13.83, 44.38], [1.32, 11.43, 42.9], [3.25, 12.65, 42.24], [1.32, 11.41, 40.48], [3.25, 12.64, 39.83], [1.32, 13.76, 38.35], [1.32, 11.38, 36.87], [3.24, 12.61, 36.22], [1.34, 11.37, 34.35], [3.28, 12.66, 33.72], [0.79, 14.23, 32.33], [0.53, 11.06, 30.36], [2.57, 12.15, 31.41], [3.25, 8.1, 46.52], [1.32, 9.35, 45.92], [3.25, 10.32, 44.38], [3.25, 7.91, 42.9], [1.32, 9.14, 42.24], [3.25, 7.9, 40.48], [1.32, 9.13, 39.83], [3.24, 10.25, 38.35], [3.25, 7.87, 36.87], [1.32, 9.1, 36.22], [3.5, 7.81, 34.45], [1.61, 9.06, 33.72], [0.15, 9.28, 32.01], [3.82, 7.4, 30.55], [2.39, 9.56, 29.93], [1.32, 4.59, 46.52], [3.24, 5.84, 45.92], [1.33, 6.8, 44.38], [1.32, 4.4, 42.9], [3.25, 5.62, 42.24], [1.32, 4.38, 40.48], [3.25, 5.61, 39.83], [1.32, 6.74, 38.35], [1.32, 4.35, 36.87], [3.24, 5.59, 36.22], [1.49, 4.36, 34.52], [3.39, 5.53, 33.81], [1.97, 6.45, 31.81], [2.09, 3.97, 30.75], [0.15, 4.98, 29.7], [3.25, 1.07, 46.52], [1.32, 2.33, 45.92], [3.25, 3.29, 44.38], [3.25, 0.89, 42.9], [1.32, 2.11, 42.24], [3.25, 0.87, 40.48], [1.32, 2.1, 39.83], [3.24, 3.22, 38.35], [3.25, 0.84, 36.87], [1.32, 2.07, 36.22], [3.23, 0.84, 34.34], [1.27, 2.13, 33.71], [3.8, 3.68, 32.34], [0.16, 0.53, 30.37], [1.95, 1.65, 31.36]], "relaxed_positions_A": [[3.02, 2.66, 7.24], [0.56, 1.39, 7.75], [1.92, 21.08, 8.02], [2.69, 3.85, 8.75], [1.33, 2.45, 9.38], [2.38, 5.09, 10.39], [1.88, 1.24, 10.87], [3.13, 2.63, 11.46], [1.9, 4.04, 12.03], [2.41, 0.19, 12.51], [1.44, 2.83, 13.61], [2.86, 1.4, 14.08], [0.26, 0.0, 14.67], [0.94, 3.87, 15.26], [3.37, 2.44, 15.73], [0.48, 5.08, 16.82], [3.83, 1.23, 17.3], [1.22, 2.64, 17.88], [3.83, 4.04, 18.47], [0.48, 0.19, 18.94], [3.37, 2.83, 20.04], [0.94, 1.4, 20.51], [2.18, 0.0, 21.1], [2.86, 3.87, 21.69], [1.44, 2.44, 22.16], [2.41, 5.08, 23.26], [1.89, 1.23, 23.75], [3.11, 2.64, 24.35], [1.85, 4.03, 24.9], [2.41, 0.21, 25.42], [1.3, 2.8, 26.45], [2.7, 1.41, 27.07], [0.07, 0.04, 27.83], [0.62, 3.88, 28.04], [3.15, 2.48, 28.71], [1.09, 7.93, 7.24], [2.49, 6.66, 7.75], [3.84, 5.27, 8.02], [0.76, 9.12, 8.75], [3.25, 7.72, 9.38], [0.46, 10.36, 10.39], [3.8, 6.51, 10.87], [1.21, 7.9, 11.46], [3.82, 9.31, 12.03], [0.48, 5.46, 12.51], [3.37, 8.1, 13.61], [0.94, 6.67, 14.08], [2.18, 5.27, 14.67], [2.86, 9.14, 15.26], [1.44, 7.71, 15.73], [2.41, 10.35, 16.82], [1.9, 6.51, 17.3], [3.15, 7.91, 17.88], [1.9, 9.31, 18.47], [2.41, 5.46, 18.94], [1.44, 8.1, 20.04], [2.86, 6.67, 20.51], [0.26, 5.27, 21.1], [0.94, 9.14, 21.69], [3.37, 7.71, 22.16], [0.48, 10.35, 23.26], [3.8, 6.51, 23.71], [1.19, 7.91, 24.28], [3.82, 9.32, 24.88], [0.41, 5.45, 25.34], [3.32, 8.1, 26.37], [0.85, 6.64, 26.91], [1.99, 5.18, 27.52], [2.73, 9.0, 28.06], [1.42, 7.58, 28.56], [3.02, 13.2, 7.24], [0.56, 11.93, 7.75], [1.92, 10.54, 8.02], [2.69, 14.39, 8.75], [1.33, 13.0, 9.38], [2.38, 15.63, 10.39], [1.88, 11.78, 10.87], [3.13, 13.17, 11.46], [1.9, 14.58, 12.03], [2.41, 10.73, 12.51], [1.44, 13.37, 13.61], [2.86, 11.94, 14.08], [0.26, 10.54, 14.67], [0.94, 14.41, 15.26], [3.37, 12.99, 15.73], [0.48, 15.62, 16.82], [3.83, 11.78, 17.3], [1.22, 13.18, 17.88], [3.83, 14.58, 18.47], [0.48, 10.73, 18.94], [3.37, 13.37, 20.04], [0.94, 11.94, 20.51], [2.18, 10.54, 21.1], [2.86, 14.41, 21.69], [1.44, 12.99, 22.16], [2.41, 15.62, 23.26], [1.91, 11.77, 23.75], [3.17, 13.16, 24.32], [1.92, 14.55, 24.88], [2.43, 10.76, 25.44], [1.47, 13.34, 26.45], [2.88, 11.96, 27.06], [0.17, 10.5, 27.79], [0.97, 14.42, 28.07], [3.49, 13.0, 28.72], [1.09, 18.48, 7.24], [2.49, 17.2, 7.75], [3.84, 15.81, 8.02], [0.76, 19.66, 8.75], [3.25, 18.27, 9.38], [0.46, 20.9, 10.39], [3.8, 17.05, 10.87], [1.21, 18.44, 11.46], [3.82, 19.85, 12.03], [0.48, 16.0, 12.51], [3.37, 18.64, 13.61], [0.94, 17.21, 14.08], [2.18, 15.81, 14.67], [2.86, 19.68, 15.26], [1.44, 18.26, 15.73], [2.41, 20.89, 16.82], [1.9, 17.05, 17.3], [3.15, 18.45, 17.88], [1.9, 19.85, 18.47], [2.41, 16.0, 18.94], [1.44, 18.64, 20.04], [2.86, 17.21, 20.51], [0.26, 15.81, 21.1], [0.94, 19.68, 21.69], [3.37, 18.26, 22.16], [0.48, 20.89, 23.26], [3.82, 17.05, 23.7], [1.2, 18.46, 24.28], [-0.02, 19.86, 24.89], [0.47, 15.96, 25.3], [3.39, 18.64, 26.41], [0.94, 17.15, 26.84], [2.21, 15.77, 27.41], [2.74, 19.53, 28.09], [1.46, 18.09, 28.46], [1.34, 18.63, 46.57], [3.26, 19.88, 45.97], [1.34, 20.84, 44.42], [1.33, 18.44, 42.95], [3.26, 19.66, 42.29], [1.34, 18.42, 40.52], [3.26, 19.65, 39.87], [1.33, 20.78, 38.39], [1.33, 18.39, 36.92], [3.26, 19.62, 36.27], [1.1, 18.33, 34.46], [3.0, 19.6, 33.79], [0.63, 19.9, 32.06], [0.87, 17.97, 30.73], [2.12, 20.09, 29.88], [3.26, 15.11, 46.57], [1.33, 16.37, 45.97], [3.26, 17.33, 44.42], [3.26, 14.93, 42.95], [1.34, 16.15, 42.29], [3.26, 14.91, 40.52], [1.33, 16.14, 39.87], [3.26, 17.26, 38.39], [3.26, 14.88, 36.92], [1.33, 16.11, 36.27], [3.1, 14.87, 34.53], [1.19, 16.04, 33.87], [2.72, 17.02, 31.88], [2.7, 14.49, 30.8], [0.73, 15.52, 29.75], [1.34, 11.6, 46.57], [3.26, 12.85, 45.97], [1.34, 13.81, 44.42], [1.33, 11.41, 42.95], [3.26, 12.64, 42.29], [1.34, 11.39, 40.52], [3.26, 12.63, 39.87], [1.33, 13.75, 38.39], [1.33, 11.37, 36.92], [3.26, 12.6, 36.27], [1.33, 11.36, 34.36], [3.28, 12.64, 33.76], [0.84, 14.21, 32.34], [0.54, 11.05, 30.37], [2.58, 12.13, 31.39], [3.26, 8.08, 46.57], [1.33, 9.34, 45.97], [3.26, 10.3, 44.42], [3.26, 7.9, 42.95], [1.34, 9.12, 42.29], [3.26, 7.88, 40.52], [1.33, 9.11, 39.87], [3.26, 10.23, 38.39], [3.26, 7.85, 36.92], [1.33, 9.08, 36.27], [3.5, 7.8, 34.46], [1.6, 9.05, 33.77], [0.19, 9.28, 32.0], [3.84, 7.4, 30.6], [2.4, 9.55, 29.92], [1.34, 4.57, 46.57], [3.26, 5.82, 45.97], [1.34, 6.79, 44.42], [1.33, 4.38, 42.95], [3.26, 5.61, 42.29], [1.34, 4.37, 40.52], [3.26, 5.6, 39.87], [1.33, 6.72, 38.39], [1.33, 4.34, 36.92], [3.26, 5.57, 36.27], [1.49, 4.34, 34.53], [3.4, 5.51, 33.86], [1.95, 6.45, 31.81], [2.06, 3.97, 30.77], [0.14, 4.97, 29.68], [3.26, 1.06, 46.57], [1.33, 2.31, 45.97], [3.26, 3.27, 44.42], [3.26, 0.87, 42.95], [1.34, 2.09, 42.29], [3.26, 0.85, 40.52], [1.33, 2.08, 39.87], [3.26, 3.21, 38.39], [3.26, 0.82, 36.92], [1.33, 2.06, 36.27], [3.25, 0.83, 34.35], [1.3, 2.11, 33.74], [3.77, 3.67, 32.35], [0.11, 0.53, 30.38], [1.93, 1.64, 31.33]], "largest_force_eV_per_A": 0.051}, "notes_on_the_results": {"warnings": ["Alone, the slab of Au₂O₃ has states deep in its gap, as a face that isn't fully reconstructed does. Its bare levels, the dipole and the work may therefore be far from a real surface's, and so may the line-up where the crystals hardly bond.", "The joined cell has rearranged, moving an atom of O in La₂O₃ by 1.4 Å, and another search could end elsewhere."]}, "run_times": ["structure search with the learned potential PET-MAD and D3 (230 atoms): 959 s on 16 vCPUs (AMD EPYC).", "r²SCAN+rVV10 potentials and edges of a bulk crystal in our DFT code, 2 runs (5 to 10 atoms): 6 to 10 s each on 16 vCPUs (AMD EPYC).", "HSE06 band edges of a bulk crystal in our DFT code, 2 runs (5 to 10 atoms): 7 to 13 s each on 16 vCPUs (AMD EPYC).", "r²SCAN+rVV10 relaxation of a slab in our DFT code, 3 runs (90 to 230 atoms): 129 to 3,720 s each on 16 vCPUs (AMD EPYC).", "r²SCAN+rVV10 single point of a slab in our DFT code (230 atoms): 612 s on 60 vCPUs (AMD EPYC).", "r²SCAN+rVV10 single point of a slab in our DFT code, 2 runs (90 to 140 atoms): 107 to 168 s each on 16 vCPUs (AMD EPYC)."]}